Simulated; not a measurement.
{"material": "P3₂21 SiO₂(10-10) on P-3m1 CaMg₂Bi₂(0001)", "family": "junctions of semiconductors and insulators", "design": {"substrate": "CaMg2Bi2", "film": "SiO2", "fit": 1}, "method": "One abrupt interface between two stoichiometric slabs in vacuum, at 0 K, with the film strained to the substrate. Indices are on the axes of each space group's standard setting. Each crystal was relaxed beforehand in r²SCAN+rVV10 in VASP. The learned potential PET-MAD ranked its faces and endings, and with D3 chose the arrangement, and but for magnetic metals and some other magnets set the film's thinning and inner displacements and each slab's far face, which DFT holds as they are. r²SCAN+rVV10 in our DFT code (PAW, 480 eV, dipole correction) relaxed up to 6 Å on each side of the interface, and the same atoms of each slab alone, for up to three pairs of endings. The values are those of the pair with the highest work of separation less the cost of its two cuts, which is the potential's less what the bare slabs gain in DFT. That pair's bare film is then compared, by its shape, with a table, made once beforehand, of the substrates that this library's calculations relaxed for the same cut of its face. Here the most like of them lies clearly above the lowest in a cell that tiles this one, of those with no more paired anions. So the film is also started from that lowest slab, strained to fit, and relaxed and run in the same way as the search's. It ends 0.50 J/m² lower, so the work of separation, the film's bare levels and the dipole are that film's. The field that carries the film's band edges to the interface in the joined cell is still fitted with the search's own film. Band edges are those of the unstrained bulk crystals in HSE06, plus any spin–orbit shift, lined up by the atoms' potentials in each slab's middle, and followed to the interface along any field there. The spin–orbit shifts of CaMg₂Bi₂ are HSE06's own, on that build. They're how far the whole zone's edges move, against the mean potential, when the coupling is turned on.", "check_against_measurements": {"summary": "The valence offsets were compared with published measurements on 103 pairs, whatever face was measured, and the conduction offsets on 40, many of them derived from measured gaps. They were 0.91 and 0.93 eV off (root mean square). Half of the valence offsets were within 0.38 eV, but 19 missed by over 1 eV, and the worst by 3.9 eV. Sorted afterwards, those with a face that is said to be made neutral by a partly filled plane, or with a warning of a field, did no better than predicting no change, and those with a gap of over 6 eV were about 1.2 eV off. The work and the dipole are unchecked. About a fifth of the library was added after this comparison: most of its magnets, ordered alloys and semimetals, every crystal of over 24 atoms, and those with Pr, Nd or a noble gas.", "properties": {"valence offset": {"bar": "missed, with a mean error in a change of 0.92 eV, against a bar of 0.35 and 1.76 for predicting no change", "least_change_taken_as_resolved": "0.95 eV"}, "conduction offset": {"bar": "missed, with a mean error in a change of 0.70 eV, against a bar of 0.35 and 1.42 for predicting no change", "least_change_taken_as_resolved": "0.95 eV"}}}, "warnings": ["Nothing tests how far the two crystals would react in time, or whether this interface could be grown. Other faces, endings or oxygen contents can give very different values."], "caution": "Some of these results are doubtful; see the notes after them.", "substrate": {"formula": "CaMg2Bi2", "space_group": "P-3m1", "lattice_lengths_A": [4.734, 4.734, 7.651], "face": "(0001)", "cells_in_the_ending": 1, "outer_planes_before_relaxing": "Mg, Bi at 1.0 Å, Ca at 2.8 Å", "on_the_relaxed_bare_face": "each element's outermost atom lies at a depth of 0.0 Å for Mg, 0.6 Å for Bi and 2.6 Å for Ca", "hse06_gap_eV": 0.5, "r2scan_rvv10_gap_without_spin_orbit_coupling_eV": 1.05, "spin_orbit_coupling_included": true, "bare_ionisation_energy_eV": 3.23, "bare_electron_affinity_eV": 2.72}, "film": {"formula": "SiO2", "space_group": "P3_221", "lattice_lengths_A": [4.874, 4.874, 5.383], "face": "(10-10)", "cells_in_the_ending": 1, "outer_planes_before_relaxing": "O, SiO at 0.7 Å, SiO at 1.2 Å, O at 1.9 Å", "on_the_relaxed_bare_face": "each element's outermost atom lies at a depth of 0.0 Å for O and 1.2 Å for Si", "note": "The lattice lengths are the unstrained crystal's, and the bare levels the strained film's.", "hse06_gap_eV": 7.86, "r2scan_rvv10_gap_without_spin_orbit_coupling_eV": 6.59, "spin_orbit_coupling_included": false, "bare_ionisation_energy_eV": null, "bare_electron_affinity_eV": null}, "fit": "3 cells of SiO₂(10-10) on 4 of CaMg₂Bi₂(0001), with [1-210] along [11-20], in 77.6 Å² and 195 atoms; the film is strained by +1.6% and −2.9% in the plane and +0.1% along its normal", "values": {"valence_offset_eV": null, "conduction_offset_eV": null, "work_of_separation_J_per_m2": null, "shortest_distance_across_A": null, "interface_dipole_eV": null, "alignment": null}, "standard_errors": {}, "definitions": {"valence_offset_eV": "The film's valence edge less the substrate's.", "conduction_offset_eV": "The film's conduction edge less the substrate's.", "work_of_separation_J_per_m2": "The energy to part the interface into two relaxed slabs, with the film still strained.", "shortest_distance_across_A": "The shortest distance between an atom of the substrate and one of the film.", "interface_dipole_eV": "How far joining raises the film's levels against the substrate's, from where a common vacuum level puts them."}, "search": ["CaMg₂Bi₂ ends, before relaxing and in one cell of its face, in Mg, Bi at 1.0 Å, Ca at 2.8 Å", "SiO₂ ends, before relaxing and in one cell of its face, in O, SiO at 0.7 Å, SiO at 1.2 Å, O at 1.9 Å", "SiO₂ is chiral, and the search may have laid it in either hand"], "other_endings": null, "bonding": null, "structure": {"cell_A": [[4.734, 0.0, 0.0], [0.0, 16.399, 0.0], [0.0, 0.0, 57.6]], "symbols": "Mg Bi Ca Bi Mg Mg Bi Ca Bi Mg Mg Bi Ca Bi Mg Mg Bi Ca Bi Mg Mg Bi Ca Bi Mg Mg Bi Ca Bi Mg Mg Bi Ca Bi Mg Mg Bi Ca Bi Mg Mg Bi Ca Bi Mg Mg Bi Ca Bi Mg Mg Bi Ca Bi Mg Mg Bi Ca Bi Mg O Si O O O Si Si O O O Si O O O Si Si O O O Si O O O Si Si O O O Si O O O Si Si O O O Si O O O Si Si O O O Si O O O Si Si O O O Si O O O Si Si O O O Si O O O Si Si O O O Si O O O Si Si O O O Si O O O Si Si O O O Si O O O Si Si O O O Si O O O Si Si O O O Si O O O Si Si O O O Si O O O Si Si O O O Si O O O Si Si O O", "substrate_atoms": 60, "positions_from_the_learned_potential_A": [[2.37, 1.37, 7.17], [0.0, 2.74, 7.79], [0.0, 0.0, 9.76], [2.37, 1.37, 11.62], [0.0, 2.73, 12.61], [2.37, 1.37, 14.58], [0.0, 2.73, 15.57], [0.0, 0.0, 17.42], [2.37, 1.37, 19.27], [0.0, 2.73, 20.26], [2.37, 1.37, 22.23], [4.71, 2.74, 23.34], [4.63, 16.32, 25.09], [1.91, 1.27, 27.26], [4.37, 2.89, 27.91], [4.73, 5.47, 7.17], [2.37, 6.84, 7.79], [2.37, 4.1, 9.76], [4.73, 5.47, 11.62], [2.37, 6.83, 12.61], [4.73, 5.47, 14.58], [2.37, 6.83, 15.57], [2.37, 4.1, 17.42], [4.73, 5.47, 19.27], [2.37, 6.83, 20.26], [4.73, 5.47, 22.23], [2.4, 6.86, 23.35], [2.29, 4.09, 25.07], [0.64, 5.78, 27.38], [3.03, 6.87, 28.58], [2.37, 9.57, 7.17], [0.0, 10.94, 7.79], [0.0, 8.2, 9.76], [2.37, 9.57, 11.62], [0.0, 10.93, 12.61], [2.37, 9.57, 14.58], [0.0, 10.93, 15.57], [0.0, 8.2, 17.42], [2.37, 9.57, 19.27], [0.0, 10.93, 20.26], [2.37, 9.57, 22.23], [0.01, 10.86, 23.22], [0.09, 8.25, 25.15], [1.19, 10.78, 27.52], [3.28, 12.39, 28.66], [4.73, 13.67, 7.17], [2.37, 15.04, 7.79], [2.37, 12.3, 9.76], [0.0, 13.67, 11.62], [2.37, 15.03, 12.61], [0.0, 13.67, 14.58], [2.37, 15.03, 15.57], [2.37, 12.3, 17.42], [0.0, 13.67, 19.27], [2.37, 15.03, 20.26], [0.0, 13.67, 22.23], [2.35, 15.07, 23.21], [2.39, 12.32, 24.8], [0.01, 13.41, 26.46], [1.48, 14.94, 28.18], [4.3, 1.47, 50.43], [4.7, 2.15, 49.14], [4.04, 3.5, 48.56], [1.04, 1.62, 48.06], [1.98, 4.68, 47.42], [3.46, 4.1, 47.18], [1.09, 5.93, 46.92], [4.33, 5.36, 46.67], [3.49, 2.91, 46.08], [1.63, 1.1, 45.55], [2.55, 2.28, 44.93], [1.62, 3.47, 44.36], [3.46, 1.64, 43.77], [4.33, 4.67, 43.19], [1.08, 4.08, 42.97], [3.44, 5.92, 42.67], [1.96, 5.32, 42.45], [1.09, 2.89, 41.87], [3.98, 1.07, 41.29], [0.17, 2.26, 40.71], [3.98, 3.46, 40.13], [1.09, 1.64, 39.54], [1.96, 4.67, 38.96], [3.44, 4.08, 38.74], [1.07, 5.92, 38.45], [4.33, 5.32, 38.22], [3.46, 2.89, 37.64], [1.61, 1.07, 37.06], [2.53, 2.26, 36.48], [1.61, 3.46, 35.9], [3.46, 1.64, 35.32], [4.33, 4.67, 34.74], [1.08, 4.08, 34.51], [3.44, 5.91, 34.25], [1.96, 5.32, 33.99], [1.04, 2.93, 33.35], [4.0, 1.04, 32.85], [4.73, 2.34, 32.28], [3.64, 3.51, 31.93], [0.77, 1.85, 30.92], [1.44, 4.59, 30.76], [3.0, 4.12, 30.58], [0.62, 5.84, 30.13], [3.72, 5.6, 30.23], [3.25, 3.16, 29.37], [4.3, 12.41, 50.43], [4.7, 13.09, 49.14], [4.04, 14.43, 48.56], [1.04, 12.56, 48.06], [1.98, 15.61, 47.42], [3.46, 15.03, 47.18], [1.09, 0.46, 46.92], [4.33, 16.3, 46.67], [3.49, 13.85, 46.08], [1.63, 12.03, 45.55], [2.55, 13.21, 44.93], [1.62, 14.4, 44.36], [3.46, 12.57, 43.77], [4.33, 15.6, 43.19], [1.08, 15.01, 42.97], [3.44, 0.45, 42.67], [1.96, 16.26, 42.45], [1.09, 13.82, 41.87], [3.98, 12.0, 41.29], [0.17, 13.2, 40.71], [3.98, 14.39, 40.13], [1.09, 12.57, 39.54], [1.96, 15.6, 38.96], [3.44, 15.01, 38.74], [1.07, 0.45, 38.45], [4.33, 16.26, 38.22], [3.46, 13.82, 37.64], [1.61, 12.0, 37.06], [2.53, 13.2, 36.48], [1.61, 14.39, 35.9], [3.46, 12.57, 35.32], [4.33, 15.6, 34.74], [1.08, 15.01, 34.51], [3.44, 0.44, 34.24], [1.96, 16.25, 33.98], [1.11, 13.84, 33.36], [3.97, 12.02, 32.84], [0.13, 13.23, 32.26], [3.96, 14.46, 31.7], [0.93, 12.62, 30.94], [2.72, 0.13, 30.55], [3.66, 15.24, 30.33], [1.38, 0.79, 29.89], [0.36, 15.84, 29.71], [2.94, 14.24, 29.29], [4.3, 6.94, 50.43], [4.7, 7.62, 49.14], [4.04, 8.96, 48.56], [1.04, 7.09, 48.06], [1.98, 10.14, 47.42], [3.46, 9.57, 47.18], [1.09, 11.39, 46.92], [4.33, 10.83, 46.67], [3.49, 8.38, 46.08], [1.63, 6.57, 45.55], [2.55, 7.75, 44.93], [1.62, 8.93, 44.36], [3.46, 7.1, 43.77], [4.33, 10.13, 43.19], [1.08, 9.54, 42.97], [3.44, 11.38, 42.67], [1.96, 10.79, 42.45], [1.09, 8.36, 41.87], [3.98, 6.53, 41.29], [0.17, 7.73, 40.71], [3.98, 8.93, 40.13], [1.09, 7.1, 39.54], [1.96, 10.13, 38.96], [3.44, 9.54, 38.74], [1.07, 11.38, 38.45], [4.33, 10.79, 38.22], [3.46, 8.36, 37.64], [1.61, 6.53, 37.06], [2.53, 7.73, 36.48], [1.61, 8.93, 35.9], [3.46, 7.1, 35.32], [4.33, 10.13, 34.74], [1.08, 9.54, 34.51], [3.44, 11.38, 34.24], [1.96, 10.79, 33.98], [1.05, 8.39, 33.36], [3.99, 6.5, 32.85], [0.06, 7.77, 32.27], [3.74, 8.88, 31.76], [0.92, 7.19, 30.97], [1.54, 10.02, 30.88], [3.03, 9.5, 30.46], [0.73, 11.21, 30.15], [3.82, 10.97, 30.15], [3.05, 8.63, 29.15]], "relaxed_positions_A": [[2.37, 1.37, 7.17], [0.0, 2.74, 7.79], [0.0, 0.0, 9.76], [2.37, 1.37, 11.62], [0.0, 2.73, 12.61], [2.37, 1.37, 14.58], [0.0, 2.73, 15.57], [0.0, 0.0, 17.42], [2.37, 1.37, 19.27], [0.0, 2.73, 20.26], [2.37, 1.37, 22.23], [4.77, 2.75, 23.25], [4.65, 16.42, 24.91], [2.22, 0.99, 27.0], [4.68, 2.6, 27.57], [4.73, 5.47, 7.17], [2.37, 6.84, 7.79], [2.37, 4.1, 9.76], [4.73, 5.47, 11.62], [2.37, 6.83, 12.61], [4.73, 5.47, 14.58], [2.37, 6.83, 15.57], [2.37, 4.1, 17.42], [4.73, 5.47, 19.27], [2.37, 6.83, 20.26], [4.73, 5.47, 22.23], [2.37, 6.84, 23.4], [2.45, 3.98, 24.94], [1.07, 5.57, 27.22], [3.43, 6.36, 28.61], [2.37, 9.57, 7.17], [0.0, 10.94, 7.79], [0.0, 8.2, 9.76], [2.37, 9.57, 11.62], [0.0, 10.93, 12.61], [2.37, 9.57, 14.58], [0.0, 10.93, 15.57], [0.0, 8.2, 17.42], [2.37, 9.57, 19.27], [0.0, 10.93, 20.26], [2.37, 9.57, 22.23], [-0.01, 10.85, 23.21], [-0.29, 8.56, 25.75], [1.91, 10.29, 27.29], [4.11, 11.93, 28.21], [4.73, 13.67, 7.17], [2.37, 15.04, 7.79], [2.37, 12.3, 9.76], [0.0, 13.67, 11.62], [2.37, 15.03, 12.61], [0.0, 13.67, 14.58], [2.37, 15.03, 15.57], [2.37, 12.3, 17.42], [0.0, 13.67, 19.27], [2.37, 15.03, 20.26], [0.0, 13.67, 22.23], [2.34, 15.09, 23.11], [2.32, 12.36, 24.85], [-0.06, 13.77, 26.18], [2.19, 14.34, 27.77], [4.88, 0.95, 50.2], [5.27, 1.63, 48.92], [4.61, 2.98, 48.34], [1.61, 1.11, 47.83], [2.55, 4.16, 47.19], [4.03, 3.58, 46.95], [1.66, 5.41, 46.7], [4.9, 4.84, 46.45], [4.06, 2.39, 45.86], [2.21, 0.58, 45.33], [3.12, 1.76, 44.71], [2.19, 2.95, 44.13], [4.03, 1.12, 43.55], [4.9, 4.15, 42.97], [1.65, 3.56, 42.74], [4.01, 5.4, 42.45], [2.53, 4.81, 42.22], [1.66, 2.37, 41.64], [4.55, 0.55, 41.06], [0.74, 1.74, 40.48], [4.55, 2.94, 39.9], [1.66, 1.12, 39.32], [2.53, 4.15, 38.74], [4.02, 3.56, 38.51], [1.65, 5.4, 38.22], [4.9, 4.81, 38.0], [4.03, 2.37, 37.42], [2.18, 0.55, 36.83], [3.11, 1.74, 36.25], [2.18, 2.94, 35.68], [4.03, 1.12, 35.09], [4.9, 4.15, 34.51], [1.65, 3.56, 34.29], [4.02, 5.39, 34.01], [2.54, 4.81, 33.78], [1.59, 2.41, 33.14], [4.57, 0.51, 32.62], [5.29, 1.82, 32.03], [4.16, 2.96, 31.75], [1.35, 1.32, 30.71], [1.91, 4.06, 30.61], [3.48, 3.59, 30.42], [1.09, 5.3, 29.93], [4.19, 5.09, 30.12], [3.76, 2.68, 29.19], [4.88, 11.89, 50.2], [5.27, 12.57, 48.92], [4.61, 13.91, 48.34], [1.61, 12.04, 47.83], [2.55, 15.09, 47.19], [4.03, 14.52, 46.95], [1.66, -0.06, 46.7], [4.9, 15.78, 46.45], [4.06, 13.33, 45.86], [2.21, 11.52, 45.33], [3.12, 12.69, 44.71], [2.19, 13.88, 44.13], [4.03, 12.05, 43.55], [4.9, 15.08, 42.97], [1.65, 14.49, 42.74], [4.01, -0.07, 42.45], [2.53, 15.74, 42.22], [1.66, 13.3, 41.64], [4.55, 11.48, 41.06], [0.74, 12.68, 40.48], [4.55, 13.87, 39.9], [1.66, 12.05, 39.32], [2.53, 15.08, 38.74], [4.02, 14.49, 38.51], [1.65, -0.07, 38.22], [4.9, 15.74, 38.0], [4.03, 13.3, 37.42], [2.18, 11.48, 36.83], [3.11, 12.68, 36.25], [2.18, 13.87, 35.68], [4.03, 12.05, 35.09], [4.9, 15.08, 34.51], [1.65, 14.49, 34.29], [4.01, -0.08, 34.0], [2.53, 15.75, 33.79], [1.7, 13.32, 33.16], [4.57, 11.54, 32.61], [0.74, 12.74, 32.0], [4.59, 14.0, 31.49], [1.57, 12.12, 30.73], [3.3, -0.37, 30.24], [4.25, 14.71, 30.07], [1.93, 0.27, 29.61], [0.94, 15.31, 29.45], [3.52, 13.64, 29.13], [4.88, 6.42, 50.2], [5.27, 7.1, 48.92], [4.61, 8.45, 48.34], [1.61, 6.57, 47.83], [2.55, 9.62, 47.19], [4.03, 9.05, 46.95], [1.66, 10.88, 46.7], [4.9, 10.31, 46.45], [4.06, 7.86, 45.86], [2.21, 6.05, 45.33], [3.12, 7.23, 44.71], [2.19, 8.41, 44.13], [4.03, 6.59, 43.55], [4.9, 9.62, 42.97], [1.65, 9.02, 42.74], [4.01, 10.86, 42.45], [2.53, 10.27, 42.22], [1.66, 7.84, 41.64], [4.55, 6.01, 41.06], [0.74, 7.21, 40.48], [4.55, 8.41, 39.9], [1.66, 6.59, 39.32], [2.53, 9.62, 38.74], [4.02, 9.02, 38.51], [1.65, 10.86, 38.22], [4.9, 10.27, 38.0], [4.03, 7.84, 37.42], [2.18, 6.01, 36.83], [3.11, 7.21, 36.25], [2.18, 8.41, 35.68], [4.03, 6.59, 35.09], [4.9, 9.62, 34.51], [1.65, 9.02, 34.29], [4.02, 10.87, 33.99], [2.54, 10.28, 33.78], [1.69, 7.84, 33.18], [4.58, 6.02, 32.64], [0.68, 7.27, 32.06], [4.42, 8.47, 31.66], [1.48, 6.65, 30.76], [2.25, 9.56, 30.71], [3.76, 9.06, 30.3], [1.45, 10.71, 29.88], [4.54, 10.49, 29.91], [3.89, 8.07, 29.1]], "largest_force_eV_per_A": 0.064}, "notes_on_the_results": {"warnings": ["The joined cell has rearranged, moving an atom of Mg in CaMg₂Bi₂ by 1.4 Å and an atom of O in SiO₂ by 1.2 Å, and another search could end elsewhere.", "Alone, the slab of SiO₂ has rearranged, moving an atom of O by 2.1 Å. Its bare levels are that slab's, and the work is measured against it.", "The joined cell is the search's own, and wasn't started again from the lower bare film, so it may not be the lowest. A lower one would have a higher work, and could have another line-up and dipole.", "The comparison with measurements had each search's own bare slabs and joined cell, so it doesn't test a work that is found this way.", "The comparison with measurements had no search of the whole zone, and took every spin–orbit shift from r²SCAN, so it doesn't test how the edges of CaMg₂Bi₂ are found here."], "why_null": "Values of bare_ionisation_energy_eV, bare_electron_affinity_eV, work_of_separation_J_per_m2, interface_dipole_eV, valence_offset_eV, conduction_offset_eV, shortest_distance_across_A, alignment, other_endings and bonding that aren't known to be sound are left out."}, "run_times": ["structure search with the learned potential PET-MAD and D3 (195 atoms): 978 s on 16 vCPUs (AMD EPYC).", "r²SCAN+rVV10 potentials and edges of a bulk crystal in our DFT code, 2 runs (5 to 9 atoms): 5 to 8 s each on 16 vCPUs (AMD EPYC).", "HSE06 band edges of a bulk crystal in our DFT code, 2 runs (5 to 9 atoms): 15 to 16 s each on 16 vCPUs (AMD EPYC).", "r²SCAN+rVV10 relaxation of a slab in our DFT code, 6 runs (60 to 195 atoms): 46 to 2,643 s each on 16 vCPUs (AMD EPYC).", "r²SCAN+rVV10 single point of a slab in our DFT code, 5 runs (60 to 195 atoms): 64 to 1,706 s each on 16 vCPUs (AMD EPYC, Intel Xeon).", "r²SCAN+rVV10 relaxation of the film that starts from the table's slab in our DFT code (135 atoms): 337 s on 16 vCPUs (Intel Xeon).", "r²SCAN+rVV10 single point of the film that starts from the table's slab in our DFT code (135 atoms): 158 s on 16 vCPUs (Intel Xeon).", "HSE06 band edges of CaMg₂Bi₂, at listed points and over the zone, in our DFT code (5 atoms): 13 s on 16 vCPUs (AMD EPYC).", "HSE06 band edges of CaMg₂Bi₂ over the zone, without and with spin–orbit coupling, each started from r²SCAN, in our DFT code (5 atoms): 109 s on 16 vCPUs (Intel Xeon).", "HSE06 band edges of SiO₂, at listed points and over the zone, in our DFT code (9 atoms): 8 s on 16 vCPUs (AMD EPYC)."]}